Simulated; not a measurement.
{"title": "Electromigration barriers: the Cu antisite with a vacancy in CuAl2", "crystal": {"formula": "CuAl2", "structure": "θ phase", "space group": "I4/mcm (140)", "r²SCAN conventional cell's edges in Å, and its angles": [6.002, 6.002, 4.799, 90.0, 90.0, 90.0]}, "method": "Plane-wave PAW DFT in our DFT code, in a periodic cell of 96 sites, at the perfect crystal's lattice at 0 K, with no spin–orbit coupling or zero-point energy. The learned potential PET-MAD proposed the starting structures, and gives none of the values. Structures and vibrations are r²SCAN's, without spin, with 0.25 eV of Gaussian smearing and k-points about 0.26 Å⁻¹ apart. Energies are single points on an interpolated mesh that is three times as fine, extrapolated from 0.15 eV of smearing to none, each with a search for lower electronic and magnetic states at 0.37 Å⁻¹. PBEsol and RPBE take those structures, scaled to their own volumes of the crystal. The smooth cutoff's middle is 450 eV in r²SCAN and 360 eV in the others. Each energy is corrected to zero pressure, by r²SCAN's stress and bulk modulus. The vibrations of form 6, form 7, form 3, form 4, form 2, form 8, form 5, the saddle of hop 2, the saddle of hop 3, the saddle of hop 4, the saddle of hop 5, the saddle of hop 6, the saddle of hop 8, the saddle of hop 9 and the saddle of hop 12 were run separately, in 78 minutes on an H100, and aren't among its listed runs.", "lab_check": "This method missed its lab check. The main method differed from the measured values of 12 energies of vacancies' formation and migration by 12% on average; 5 elements' activation energies of self-diffusion by 3% on average; 5 elements' diffusion coefficients at high temperatures by a factor of 6.9 on average (all too low); 7 tracers' activation energies in compounds by 27% on average (5 too high); and 4 tracers' diffusion coefficients in compounds by a factor of 110 on average (all too low). Those are in Al, Co, Cu, Mo, MoSi2, Ni2Si, Ni3Al, NiAl, TiAl and W, and we found no firm value for Ru, Rh or Ir. Only the compounds' tracers were outside our limits. Compounds were taken as exactly stoichiometric, though a slight excess of one element can move their energies by more than these misses.", "our_tests": "In r²SCAN, in five or six crystals of high symmetry, cells of over twice the size moved 24 single defects' formation energies by 2% on average (0.13 eV at most), and 10 vacancies' barriers by 2% (0.08 eV). One of those cells' 9 searches for an interstitial missed its lowest form, by 0.2 eV. Denser k-points moved such energies by under 1% on average, and prefactors by up to threefold. A second search, on another potential, repeated 20 of 20 defects' barriers, and VASP's single points differed on 13 by under 1% on average (0.04 eV at most). A search can still miss a lower form or route. ", "about": "As this defect travels it carries 2 Al atoms the other way and 1 Cu atom with it. A migration barrier is the highest saddle of the lowest route found on which the defect advances without end, over the lowest form that has the same atoms, which needn't lie on that route. How much it carries depends on its number too, so the activation energy adds its formation energy, with atoms taken from or given to the bulk. That is an effective energy at 300 °C, with the chemical potentials that the bulk's single defects set at the exact composition. Rates are from classical harmonic transition-state theory, with the forms in equilibrium with each other, and are poor for barriers under about 0.15 eV. All methods use r²SCAN's vibrations of all the free atoms, in which any mode under 1.0 THz counts as that, but for a saddle's unstable one. Diffusion is that of a walk on the listed hops. A hop with no prefactor of its own takes that of r²SCAN's limiting one, and a form with no vibrations of its own takes the entropy of r²SCAN's lowest. The walk's count of parallel paths can be threefold off. The temperatures stand for a working chip, an accelerated test and the hottest step in making its wiring, at zero pressure. The current's force isn't calculated here. Lengths are in Å, volumes in Å³, charges in e and moments in μB. Bader charges are rough, and are left out where the program found their basins unstable.", "search": {"about": "The potential tried hops of near atoms of either element into an empty site, and of two in a chain where one alone fell back. The defect had to stay within about 5 Å across, with at most three further misplaced atoms or empty sites. It sought no saddle over 7 eV. r²SCAN screened the likely hops by single points, and refined the lowest routes by climbing-image elastic bands.", "on the potential": {"forms": 255, "elastic bands": 1145}, "in r²SCAN": {"single points": 55, "relaxations": 12, "elastic bands": 13}}, "effective formation energy of its lowest form, eV": {"r²SCAN": 1.81, "PBEsol": 2.0, "RPBE": 1.63, "spread": "0.38 eV, or 21% of their mean size"}, "binding energy of form 1 against its parts far apart (Al vacancy and Cu on Al's site), in eV, positive if bound": {"r²SCAN": 0.1, "PBEsol": 0.04, "RPBE": 0.1}, "supercell": [[0.0, 12.0034, 0.0], [-12.0034, 0.0, 0.0], [-6.0017, 6.0017, 9.5986]], "perfect crystal, in r²SCAN": {"Al": {"mean Bader charge": 1.05, "mean Bader volume": 11.2}, "Cu": {"mean Bader charge": -2.1, "mean Bader volume": 20.8}}, "forms, with energies over each method's lowest": [{"form": 1, "energy, eV": {"r²SCAN": 0.0, "PBEsol": 0.0, "RPBE": 0.0}, "in r²SCAN": {"parts": [{"part": "Al vacancy", "neighbours": {"Cu": "4 at 2.58, 1 at 3.38", "Al": "2 at 2.74, 4 at 3.07, 2 at 3.16, 2 at 3.19"}, "neighbours in the perfect cell": {"Cu": "4 at 2.56", "Al": "1 at 2.70, 2 at 2.85, 4 at 3.07, 4 at 3.19"}, "neighbours' mean Bader charges": {"Cu": -1.62, "Al": 1.07}}, {"part": "Cu on Al's site", "neighbours": {"Cu": "4 at 2.48", "Al": "2 at 2.55, 2 at 2.60"}, "Bader charge": -0.65, "Bader volume": 17.0}], "the parts' distances from each other, from an antisite's lattice site": [2.7], "other atoms far off any site, with that distance": [["Cu", 0.68]], "structure": {"elements, in order": "Al62Cu33", "positions": [[-3.9517, 11.0325, 2.4099], [-3.962, 0.9531, -0.0002], [-5.0494, 2.0504, 2.4047], [-11.051, 3.9679, 0.0004], [-9.9335, 11.0713, 2.4], [-9.936, 1.0014, -0.0002], [-11.0439, 2.0605, 2.4062], [-8.0541, 6.9642, 2.3996], [-6.9671, 14.0392, 4.8128], [-6.9522, 3.9522, 2.4051], [-8.0536, 5.0473, 4.8121], [-5.0356, 9.9557, -0.0001], [-3.9825, 5.0191, 2.4123], [-3.9985, 6.973, -0.0003], [-5.0523, 8.0373, 2.4162], [-2.065, 6.9385, 2.4026], [-12.9583, 14.0486, 4.7992], [-12.9684, 3.9508, 2.4165], [-14.0543, 5.0502, 4.8054], [-11.0499, 9.9553, -0.0001], [-9.9746, 5.0517, 2.4108], [-9.9633, 6.9639, 0.0001], [-11.043, 8.0383, 2.3927], [-11.0537, 9.9508, 4.793], [-9.9528, 5.0306, 7.1883], [-9.9571, 6.9505, 4.7857], [-11.0515, 8.0522, 7.1933], [-7.9856, 13.0206, 2.3231], [-6.9565, 8.0469, 4.7991], [-6.942, 9.9628, 2.4055], [-8.052, 11.0514, 4.7939], [-5.0491, 9.9559, 4.7991], [-15.9343, 5.0708, 7.1984], [-3.952, 6.9523, 4.8051], [-5.042, 8.0621, 7.1925], [-2.0375, 12.9505, 2.3996], [-12.9691, 8.0378, 4.7867], [-12.9685, 9.9634, 2.3922], [-14.0555, 11.0492, 4.7865], [-14.0558, 12.9662, 7.1984], [-12.9541, 9.954, 7.1936], [-8.0504, 5.0404, 0.0007], [-11.0508, 3.9539, 4.7999], [-9.9836, 11.0215, 7.1845], [-9.9536, 12.9532, 4.7936], [-11.0537, 14.0383, 7.1823], [-8.0657, 12.9407, 7.1966], [-0.9461, 2.0335, -0.0006], [-6.9667, 9.9526, 7.1826], [-2.0298, 5.0044, 0.0002], [-5.0523, 3.9493, 4.8048], [-15.9763, 11.0538, 7.1884], [-3.9556, 12.9524, 4.8122], [-5.0412, 14.0396, 7.2062], [-13.9858, 7.0212, 7.2782], [-6.9682, 8.0552, -0.0006], [-12.9436, 15.9637, 7.1922], [-8.0014, 11.0698, -0.0006], [-8.0391, 6.9492, 7.1985], [-0.9629, 8.0404, 0.0005], [-6.9666, 15.9646, 7.2061], [-2.0387, 11.0434, 0.0], [-5.9668, 11.998, 1.1986], [-6.0019, 12.0026, 3.5984], [-11.9807, 12.0043, 1.196], [-11.994, 12.0014, 3.5899], [-9.0042, 3.0012, 3.5988], [-9.0029, 14.995, 5.998], [-6.0428, 6.0128, 1.2103], [-6.0114, 6.0005, 3.6157], [-3.001, 2.9904, 3.6158], [-15.0054, 15.0127, 6.0086], [-12.0221, 6.0014, 1.2003], [-12.0133, 6.0022, 3.6013], [-12.0039, 6.0011, 6.0002], [-11.9673, 5.9947, 8.3993], [-9.0032, 9.011, 3.5898], [-9.0026, 8.9917, 5.9823], [-5.9923, 5.9999, 6.0084], [-5.9791, 6.0026, 8.4025], [-3.0012, 8.9938, 3.601], [-15.0056, 9.0035, 6.0003], [-15.0123, 9.0396, 8.3996], [-9.0094, 3.0366, 1.1995], [-12.0135, 12.002, 5.9822], [-12.0454, 12.0134, 8.3873], [-8.9905, 8.9609, 8.3872], [-2.9884, 2.9588, 1.2105], [-6.0109, 12.0033, 5.9979], [-6.0205, 12.0032, 8.3992], [-15.0028, 15.026, 8.4025], [-9.0009, 9.0241, 1.196], [-9.0038, 14.9862, 8.399], [-3.0024, 8.9844, 1.1999], [-4.5662, 4.4357, -0.0017]]}}}, {"form": 2, "energy, eV": {"r²SCAN": 0.08, "PBEsol": 0.02, "RPBE": 0.08}, "in r²SCAN": {"parts": ["Al vacancy", "Cu on Al's site"], "the parts' distances from each other, from an antisite's lattice site": [3.19], "its vibrations' entropy over form 1's, with thermal expansion, in k": 1.3, "its share of these defects at 300 °C": 0.13}}, {"form": 3, "energy, eV": {"r²SCAN": 0.09, "PBEsol": 0.04, "RPBE": 0.09}, "in r²SCAN": {"parts": ["Al vacancy", "Cu on Al's site"], "the parts' distances from each other, from an antisite's lattice site": [4.8], "its vibrations' entropy over form 1's, with thermal expansion, in k": 1.2, "its share of these defects at 300 °C": 0.1}}, {"form": 4, "energy, eV": {"r²SCAN": 0.1, "PBEsol": 0.04, "RPBE": 0.09}, "in r²SCAN": {"parts": ["Al vacancy", "Cu on Al's site"], "the parts' distances from each other, from an antisite's lattice site": [5.51], "its vibrations' entropy over form 1's, with thermal expansion, in k": 1.2, "its share of these defects at 300 °C": 0.09}}, {"form": 5, "energy, eV": {"r²SCAN": 0.1, "PBEsol": 0.04, "RPBE": 0.1}, "in r²SCAN": {"parts": ["Al vacancy", "Cu on Al's site"], "the parts' distances from each other, from an antisite's lattice site": [4.88], "its vibrations' entropy over form 1's, with thermal expansion, in k": 1.4, "its share of these defects at 300 °C": 0.22}}, {"form": 6, "energy, eV": {"r²SCAN": 0.1, "PBEsol": 0.05, "RPBE": 0.09}, "in r²SCAN": {"parts": ["Al vacancy", "Cu on Al's site"], "the parts' distances from each other, from an antisite's lattice site": [4.88], "its vibrations' entropy over form 1's, with thermal expansion, in k": 1.2, "its share of these defects at 300 °C": 0.08}}, {"form": 7, "energy, eV": {"r²SCAN": 0.11, "PBEsol": 0.06, "RPBE": 0.1}, "in r²SCAN": {"parts": ["Al vacancy", "Cu on Al's site"], "the parts' distances from each other, from an antisite's lattice site": [4.88], "its vibrations' entropy over form 1's, with thermal expansion, in k": 1.3, "its share of these defects at 300 °C": 0.08}}, {"form": 8, "energy, eV": {"r²SCAN": 0.11, "PBEsol": 0.04, "RPBE": 0.1}, "in r²SCAN": {"parts": ["Al vacancy", "Cu on Al's site"], "the parts' distances from each other, from an antisite's lattice site": [3.07], "its vibrations' entropy over form 1's, with thermal expansion, in k": 1.5, "its share of these defects at 300 °C": 0.18}}, {"form": 9, "energy, eV": {"r²SCAN": 0.12, "PBEsol": 0.06, "RPBE": 0.12}, "in r²SCAN": {"parts": ["Al vacancy", "Cu on Al's site"], "the parts' distances from each other, from an antisite's lattice site": [4.51]}}, {"form": 10, "energy, eV": {"r²SCAN": 0.14, "PBEsol": 0.11, "RPBE": 0.12}, "in r²SCAN": {"parts": ["Al vacancy", "Cu on Al's site"], "the parts' distances from each other, from an antisite's lattice site": [2.85]}}, {"form": 11, "energy, eV": {"r²SCAN": 0.24, "PBEsol": 0.06, "RPBE": 0.15}, "in r²SCAN": {"parts": ["Cu vacancy", "Cu on Al's site", "Cu on Al's site"], "the parts' distances from each other, from an antisite's lattice site": [2.56, 2.56, 3.07]}}, {"form": 12, "energy, eV": {"r²SCAN": 0.32, "PBEsol": 0.15, "RPBE": 0.22}, "in r²SCAN": {"parts": ["Cu vacancy", "Cu on Al's site", "Cu on Al's site"], "the parts' distances from each other, from an antisite's lattice site": [2.56, 2.56, 4.88]}}], "hops, with energies likewise": [{"hop": 1, "from form": 1, "to form": 1, "moves": ["Cu goes 4.06 Å along about ⟨110⟩, from Al's site to Al's site"], "saddle, eV": {"r²SCAN": 0.41, "PBEsol": 0.43, "RPBE": 0.3}}, {"hop": 2, "from form": 6, "to form": 1, "moves": ["Al goes 2.76 Å, from Al's site to Al's site"], "saddle, eV": {"r²SCAN": 0.56, "PBEsol": 0.57, "RPBE": 0.56}, "r²SCAN Vineyard prefactor from form 1, THz": 2.5}, {"hop": 3, "from form": 8, "to form": 2, "moves": ["Al goes 2.6 Å, from Al's site to Al's site"], "saddle, eV": {"r²SCAN": 0.55, "PBEsol": 0.45, "RPBE": 0.51}, "r²SCAN Vineyard prefactor from form 1, THz": 74.0}, {"hop": 4, "from form": 10, "to form": 10, "moves": ["Cu goes 2.92 Å, from Al's site to Al's site"], "saddle, eV": {"r²SCAN": 0.59, "PBEsol": 0.6, "RPBE": 0.55}, "r²SCAN Vineyard prefactor from form 1, THz": 12.0}, {"hop": 5, "from form": 4, "to form": 6, "moves": ["Al goes 2.66 Å, from Al's site to Al's site"], "saddle, eV": {"r²SCAN": 0.65, "PBEsol": 0.58, "RPBE": 0.61}, "r²SCAN Vineyard prefactor from form 1, THz": 45.0}, {"hop": 6, "from form": 3, "to form": 4, "moves": ["Al goes 2.8 Å along about ⟨110⟩, from Al's site to Al's site"], "saddle, eV": {"r²SCAN": 0.6, "PBEsol": 0.49, "RPBE": 0.49}, "r²SCAN Vineyard prefactor from form 1, THz": 830.0}, {"hop": 7, "from form": 10, "to form": 3, "moves": ["Al goes 2.68 Å, from Al's site to Al's site"], "saddle, eV": {"r²SCAN": 0.69, "PBEsol": 0.65, "RPBE": 0.65}, "r²SCAN Vineyard prefactor from form 1, THz": 42.0}, {"hop": 8, "from form": 5, "to form": 9, "moves": ["Al goes 2.69 Å, from Al's site to Al's site"], "saddle, eV": {"r²SCAN": 0.68, "PBEsol": 0.61, "RPBE": 0.65}, "r²SCAN Vineyard prefactor from form 1, THz": 62.0}, {"hop": 9, "from form": 8, "to form": 8, "moves": ["Cu goes 3.07 Å along about ⟨01-2⟩, from Al's site to Al's site"], "saddle, eV": {"r²SCAN": 0.76, "PBEsol": 0.72, "RPBE": 0.61}, "r²SCAN Vineyard prefactor from form 1, THz": 16.0}, {"hop": 10, "from form": 8, "to form": 11, "moves": ["Cu goes 2.51 Å, from Cu's site to Al's site"], "saddle, eV": {"r²SCAN": 0.71, "PBEsol": 0.57, "RPBE": 0.56}, "r²SCAN Vineyard prefactor from form 1, THz": 1200.0}, {"hop": 11, "from form": 8, "to form": 1, "moves": ["Al goes 3.02 Å along about ⟨102⟩, from Al's site to Al's site"], "saddle, eV": {"r²SCAN": 0.84, "PBEsol": 0.76, "RPBE": 0.73}}, {"hop": 12, "from form": 5, "to form": 12, "moves": ["Cu goes 2.47 Å, from Cu's site to Al's site"], "saddle, eV": {"r²SCAN": 0.79, "PBEsol": 0.67, "RPBE": 0.62}, "r²SCAN Vineyard prefactor from form 1, THz": 1500.0}], "directions": {"in the basal plane": {"the hops in one period of r²SCAN's route, each in some orientation and sense": [7, 6, 5, 2, 1, 2, 5, 6, 7, 4], "limiting hop": {"r²SCAN": 7, "PBEsol": 7, "RPBE": 7}, "migration barrier, eV": {"r²SCAN": 0.69, "PBEsol": 0.65, "RPBE": 0.65, "spread": "0.05 eV, or 7% of their mean size"}, "activation energy, with its formation, eV": {"r²SCAN": 2.5, "PBEsol": 2.65, "RPBE": 2.27, "spread": "0.38 eV, or 15% of their mean size"}, "r²SCAN migration volume": -1.1, "rates": {"r²SCAN unstable mode, i THz": 3.5, "r²SCAN Vineyard prefactor from form 1, in the fixed cell, THz": 42.0, "prefactor with thermal expansion, as used, THz": 27.0, "log10 of the passages over one such saddle each way, per second, over the number of defects in the lowest form": {"100 °C": {"r²SCAN": 4.1, "PBEsol": 4.7, "RPBE": 4.7, "spread": 0.6}, "300 °C": {"r²SCAN": 7.3, "PBEsol": 7.7, "RPBE": 7.8, "spread": 0.5}, "400 °C": {"r²SCAN": 8.3, "PBEsol": 8.6, "RPBE": 8.6, "spread": 0.3}}}, "log10 of the defect's own diffusion coefficient at 300 °C, in cm²/s": {"r²SCAN": -9.3, "PBEsol": -9.6, "RPBE": -9.0}, "limiting saddle, in r²SCAN": {"moving atoms": [{"element": "Al", "off the straight line": 0.07, "neighbours": {"Cu": "2 at 2.32", "Al": "2 at 2.77, 2 at 2.81"}, "Bader charge": 1.27, "Bader volume": 12.6}], "structure": {"elements, in order": "Al62Cu33", "positions": [[-3.9687, 11.0232, 2.4041], [-3.9511, 0.9817, 0.0026], [-5.0173, 2.0579, 2.3794], [-11.0432, 3.9542, 0.0033], [-9.961, 11.0448, 2.3911], [-9.9604, 0.9583, -0.0098], [-11.0083, 2.0317, 2.3982], [-8.103, 6.9808, 2.3757], [-6.9811, 14.025, 4.823], [-6.945, 3.9855, 2.3797], [-8.0852, 5.0821, 4.8288], [-5.0484, 9.9628, 0.0036], [-3.9713, 6.9364, -0.0061], [-5.0802, 8.0758, 2.3813], [-2.0536, 6.949, 2.384], [-12.8976, 14.0256, 4.8222], [-12.9303, 3.9225, 2.3813], [-14.0332, 5.0147, 4.8114], [-11.0264, 9.9793, 0.0096], [-9.983, 5.0339, 2.4039], [-9.9569, 6.9582, -0.0038], [-11.0415, 8.0456, 2.3898], [-11.0361, 9.9698, 4.8011], [-9.9592, 5.0438, 7.1984], [-9.9942, 6.9797, 4.7988], [-11.0372, 8.0574, 7.2257], [-8.0645, 12.9415, 2.3773], [-6.9803, 8.1084, 4.8221], [-6.9708, 9.9978, 2.3984], [-8.0425, 11.0501, 4.8101], [-5.0313, 9.9814, 4.7983], [-15.9908, 5.015, 7.1503], [-3.9877, 6.9729, 4.8115], [-5.0563, 8.0481, 7.2055], [-2.0216, 12.9029, 2.3756], [-12.9382, 8.0678, 4.8264], [-12.9602, 9.9644, 2.3898], [-14.0263, 11.0119, 4.7987], [-14.0414, 12.9562, 7.2042], [-6.9117, 2.0911, 0.0034], [-12.9485, 9.969, 7.2257], [-8.0206, 5.0513, 0.0026], [-11.0248, 3.9712, 4.7982], [-10.0088, 10.9971, 7.2664], [-9.9558, 12.9635, 4.81], [-11.046, 14.0422, 7.1981], [-8.0929, 12.913, 7.2281], [-0.9494, 2.0357, -0.0052], [-6.9636, 9.9599, 7.198], [-2.0664, 5.0312, -0.0062], [-4.4713, 4.5313, 3.5891], [-15.962, 11.0469, 7.1984], [-3.9206, 12.921, 4.8288], [-5.0486, 14.0545, 7.2017], [-14.0601, 6.946, 7.2102], [-6.9667, 8.0532, -0.0051], [-12.9577, 15.9495, 7.2055], [-8.0443, 11.0454, -0.0097], [-8.0497, 6.9642, 7.2042], [-0.9296, 8.073, -0.0306], [-6.9515, 15.9574, 7.2016], [-2.044, 11.0488, -0.0038], [-5.9984, 12.0197, 1.1998], [-5.9913, 12.0466, 3.6006], [-11.9939, 12.0023, 1.1908], [-11.9793, 11.9891, 3.5999], [-8.9595, 3.0113, 3.6006], [-8.9889, 14.9993, 6.0044], [-5.9855, 6.0066, 1.2164], [-6.1455, 6.1364, 3.5996], [-2.8661, 2.8571, 3.5995], [-15.0084, 14.987, 5.9785], [-12.0198, 6.0058, 1.1969], [-12.0395, 6.0018, 3.598], [-12.0162, 6.0047, 6.0046], [-12.0043, 6.0092, 8.402], [-9.0168, 9.0265, 3.5999], [-9.0148, 9.0096, 6.008], [-6.0189, 5.9976, 5.9785], [-5.9963, 5.9951, 8.3806], [-3.0008, 8.9666, 3.598], [-15.0013, 8.9898, 6.0046], [-14.9967, 9.0017, 8.402], [-8.9863, 3.0042, 1.1998], [-11.9963, 11.991, 6.0078], [-12.0182, 12.0252, 8.4162], [-8.9806, 8.9875, 8.416], [-2.9961, 3.017, 1.2164], [-6.0066, 12.0171, 6.0044], [-6.0083, 12.0034, 8.4019], [-15.0107, 15.0094, 8.3806], [-9.0035, 9.0118, 1.191], [-9.0026, 14.9976, 8.402], [-2.9968, 8.9866, 1.1969], [-5.0999, 3.902, -0.1125]]}}}, "along c": {"the hops in one period of r²SCAN's route, each in some orientation and sense": [7, 6, 5, 2, 1, 2, 5, 6, 7, 4], "limiting hop": {"r²SCAN": 7, "PBEsol": 10, "RPBE": 10}, "migration barrier, eV": {"r²SCAN": 0.69, "PBEsol": 0.57, "RPBE": 0.56, "spread": "0.14 eV, or 22% of their mean size"}, "activation energy, with its formation, eV": {"r²SCAN": 2.5, "PBEsol": 2.57, "RPBE": 2.18, "spread": "0.38 eV, or 16% of their mean size"}, "r²SCAN migration volume": -1.1, "rates": {"r²SCAN unstable mode, i THz": 3.5, "r²SCAN Vineyard prefactor from form 1, in the fixed cell, THz": 42.0, "prefactor with thermal expansion, as used, THz": 27.0, "prefactor in a method with another limiting hop or lowest form, from r²SCAN's vibrations of those, with thermal expansion, as used, THz": {"PBEsol": 64.0, "RPBE": 64.0}, "log10 of the passages over one such saddle each way, per second, over the number of defects in the lowest form": {"100 °C": {"r²SCAN": 4.1, "PBEsol": 6.2, "RPBE": 6.3, "spread": 2.2}, "300 °C": {"r²SCAN": 7.3, "PBEsol": 8.8, "RPBE": 8.9, "spread": 1.6}, "400 °C": {"r²SCAN": 8.3, "PBEsol": 9.6, "RPBE": 9.6, "spread": 1.3}}}, "log10 of the defect's own diffusion coefficient at 300 °C, in cm²/s": {"r²SCAN": -8.6, "PBEsol": -8.0, "RPBE": -7.6}, "limiting saddle, in r²SCAN": {"moving atoms": [{"element": "Al", "off the straight line": 0.07, "neighbours": {"Cu": "2 at 2.32", "Al": "2 at 2.77, 2 at 2.81"}, "Bader charge": 1.27, "Bader volume": 12.6}], "structure": {"elements, in order": "Al62Cu33", "positions": [[-3.9687, 11.0232, 2.4041], [-3.9511, 0.9817, 0.0026], [-5.0173, 2.0579, 2.3794], [-11.0432, 3.9542, 0.0033], [-9.961, 11.0448, 2.3911], [-9.9604, 0.9583, -0.0098], [-11.0083, 2.0317, 2.3982], [-8.103, 6.9808, 2.3757], [-6.9811, 14.025, 4.823], [-6.945, 3.9855, 2.3797], [-8.0852, 5.0821, 4.8288], [-5.0484, 9.9628, 0.0036], [-3.9713, 6.9364, -0.0061], [-5.0802, 8.0758, 2.3813], [-2.0536, 6.949, 2.384], [-12.8976, 14.0256, 4.8222], [-12.9303, 3.9225, 2.3813], [-14.0332, 5.0147, 4.8114], [-11.0264, 9.9793, 0.0096], [-9.983, 5.0339, 2.4039], [-9.9569, 6.9582, -0.0038], [-11.0415, 8.0456, 2.3898], [-11.0361, 9.9698, 4.8011], [-9.9592, 5.0438, 7.1984], [-9.9942, 6.9797, 4.7988], [-11.0372, 8.0574, 7.2257], [-8.0645, 12.9415, 2.3773], [-6.9803, 8.1084, 4.8221], [-6.9708, 9.9978, 2.3984], [-8.0425, 11.0501, 4.8101], [-5.0313, 9.9814, 4.7983], [-15.9908, 5.015, 7.1503], [-3.9877, 6.9729, 4.8115], [-5.0563, 8.0481, 7.2055], [-2.0216, 12.9029, 2.3756], [-12.9382, 8.0678, 4.8264], [-12.9602, 9.9644, 2.3898], [-14.0263, 11.0119, 4.7987], [-14.0414, 12.9562, 7.2042], [-6.9117, 2.0911, 0.0034], [-12.9485, 9.969, 7.2257], [-8.0206, 5.0513, 0.0026], [-11.0248, 3.9712, 4.7982], [-10.0088, 10.9971, 7.2664], [-9.9558, 12.9635, 4.81], [-11.046, 14.0422, 7.1981], [-8.0929, 12.913, 7.2281], [-0.9494, 2.0357, -0.0052], [-6.9636, 9.9599, 7.198], [-2.0664, 5.0312, -0.0062], [-4.4713, 4.5313, 3.5891], [-15.962, 11.0469, 7.1984], [-3.9206, 12.921, 4.8288], [-5.0486, 14.0545, 7.2017], [-14.0601, 6.946, 7.2102], [-6.9667, 8.0532, -0.0051], [-12.9577, 15.9495, 7.2055], [-8.0443, 11.0454, -0.0097], [-8.0497, 6.9642, 7.2042], [-0.9296, 8.073, -0.0306], [-6.9515, 15.9574, 7.2016], [-2.044, 11.0488, -0.0038], [-5.9984, 12.0197, 1.1998], [-5.9913, 12.0466, 3.6006], [-11.9939, 12.0023, 1.1908], [-11.9793, 11.9891, 3.5999], [-8.9595, 3.0113, 3.6006], [-8.9889, 14.9993, 6.0044], [-5.9855, 6.0066, 1.2164], [-6.1455, 6.1364, 3.5996], [-2.8661, 2.8571, 3.5995], [-15.0084, 14.987, 5.9785], [-12.0198, 6.0058, 1.1969], [-12.0395, 6.0018, 3.598], [-12.0162, 6.0047, 6.0046], [-12.0043, 6.0092, 8.402], [-9.0168, 9.0265, 3.5999], [-9.0148, 9.0096, 6.008], [-6.0189, 5.9976, 5.9785], [-5.9963, 5.9951, 8.3806], [-3.0008, 8.9666, 3.598], [-15.0013, 8.9898, 6.0046], [-14.9967, 9.0017, 8.402], [-8.9863, 3.0042, 1.1998], [-11.9963, 11.991, 6.0078], [-12.0182, 12.0252, 8.4162], [-8.9806, 8.9875, 8.416], [-2.9961, 3.017, 1.2164], [-6.0066, 12.0171, 6.0044], [-6.0083, 12.0034, 8.4019], [-15.0107, 15.0094, 8.3806], [-9.0035, 9.0118, 1.191], [-9.0026, 14.9976, 8.402], [-2.9968, 8.9866, 1.1969], [-5.0999, 3.902, -0.1125]]}}}}, "for reference, copper's vacancy, calculated alike": {"migration barrier, eV": {"r²SCAN": 0.81, "PBEsol": 0.82, "RPBE": 0.69}, "activation energy, with its formation, eV": {"r²SCAN": 1.96, "PBEsol": 2.07, "RPBE": 1.68}}, "doubts": ["Some of these results are doubtful; see the notes after them."], "notes_on_the_results": {"doubts": ["The potential's search left paths untried or unsettled that might be lower."]}, "run_times": ["r²SCAN relaxation of the crystal, and its stresses in each functional, in our DFT code (6 atoms): 61 s on 16 vCPUs (AMD EPYC).", "r²SCAN relaxation in our DFT code (96 atoms): 8 s on 16 vCPUs (AMD EPYC).", "r²SCAN single point, with a search for lower electronic states, in our DFT code, 21 runs (95 to 96 atoms): 17 to 32 s each on one H200.", "PBEsol single point, with a search for lower electronic states, in our DFT code, 21 runs (95 to 96 atoms): 11 to 20 s each on one H200.", "RPBE single point, with a search for lower electronic states, in our DFT code, 21 runs (95 to 96 atoms): 11 to 19 s each on one H200.", "r²SCAN vibrations in our DFT code, 6 runs (95 to 96 atoms): 11 to 350 s each on one H200.", "search for forms and paths on a learned potential (95 atoms): 4,715 s on 16 vCPUs (AMD EPYC).", "r²SCAN single points on proposed structures in our DFT code, 8 runs (95 atoms): 11 to 16 s each on one H200.", "r²SCAN relaxation in our DFT code, 11 runs (95 atoms): 7 to 11 s each on one H200.", "r²SCAN climbing-image elastic band in our DFT code, 9 runs (95 atoms): 15 to 26 s each on one H200.", "search for forms and paths on a learned potential (95 atoms): 2,551 s on 32 vCPUs (AMD EPYC).", "r²SCAN single points on proposed structures in our DFT code, 2 runs (95 atoms): 12 to 15 s each on one H100.", "r²SCAN relaxation in our DFT code (95 atoms): 11 s on one H100.", "r²SCAN climbing-image elastic band in our DFT code, 4 runs (95 atoms): 24 to 30 s each on one H100.", "r²SCAN single point, with a search for lower electronic states, in our DFT code, 5 runs (95 atoms): 20 to 28 s each on one H100.", "PBEsol single point, with a search for lower electronic states, in our DFT code, 5 runs (95 atoms): 14 to 20 s each on one H100.", "RPBE single point, with a search for lower electronic states, in our DFT code, 5 runs (95 atoms): 14 to 19 s each on one H100.", "r²SCAN vibrations, for some of the atoms, in our DFT code, 4 runs (95 atoms): 58 to 76 s each on one H100."]}